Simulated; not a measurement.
{"formula": "KBa3RhO6", "space_group": "R-3c", "property": "effective masses", "method": {"name": "r²SCAN without spin–orbit coupling or phonons, as the bare bands' conductivity masses, averaged over each edge's carriers at 300 K", "program": "The DFT code and BoltzTraP2 26.3.1", "known_error": "Our tests don't cover masses that fail their checks, or that are from a gap under 0.1 eV."}, "notes": ["Carrier masses, by BoltzTraP2 on the DFT code's bands in r²SCAN without spin–orbit coupling, whose gap is 0.07 eV. They are averaged over the carriers in all of a band edge's valleys at 300 K, with one relaxation time, and over magnetic domains. Below, k is in the reciprocal axes of the conventional cell. The figures in these notes are only a guide, and aren't given as values.", "The remaining notes are on the crystal's structure and ground state.", "r²SCAN can choose the wrong magnetic order, or give one to a crystal that really has none."], "caution": "Some of these results are doubtful; see the notes after them.", "structure": {"cell": {"a": 10.055, "c": 12.673}, "sites": [["K", "6a", 0, 0, 0.25], ["Ba", "18e", 0.3613, 0, 0.25], ["Rh", "6b", 0, 0, 0], ["O", "36f", 0.019, 0.1726, 0.4097]], "relaxed_in": "r²SCAN", "starting_structure": "a guess, made by putting other elements into another crystal's structure, and relaxing or resizing it with learned potentials"}, "values": {"electron_mass_mₑ": null, "hole_mass_mₑ": null}, "ground_state": {"method": "r²SCAN", "program": "dft", "energy_above_hull_meV_per_atom": 0, "magnetic_order": "ferromagnetic", "kind_of_order_is_decided_in_this_method": false}, "notes_on_the_results": {"notes": ["Electrons, whose edge lies at Γ: 3.52 mₑ in the ab plane and 5.36 along c, with a harmonic mean of 3.97. Their density-of-states mass, that of one band with both spins which would hold as many carriers as all their valleys do, is 2.44 mₑ. At the edge's own wavevector, the next band of its spin lies 0.18 eV higher. Among the states within 0.1 eV of the edge, that vertical distance falls to about 0.03 eV. The other spin's edge lies about 2.16 eV higher.", "Holes, whose edge lies at a point near k = (0.27, 0.27, 0): 5.12 mₑ in the ab plane and 4.46 along c, with a harmonic mean of 4.88. Their density-of-states mass, that of one band with both spins which would hold as many carriers as all their valleys do, is 4.46 mₑ. At the edge's own wavevector, the next band of its spin lies 0.24 eV lower. Among the states within 0.1 eV of the edge, that vertical distance falls to zero. The other spin's edge lies about 0.25 eV lower.", "With a gap under 0.1 eV the masses are unsure, since a slight error in the levels could close it, or change a light mass greatly.", "The remaining notes are on the crystal's structure and ground state.", "The magnetic order is undecided, since the lowest states are too close to rank with confidence.", "A distortion to a lower symmetry strains the crystal by up to 0.3% and shifts atoms by up to 0.06 Å, which is averaged out in the structure that is given.", "Without a U, the gap in r²SCAN of a compound with moments on an open d shell can be several times too narrow.", "The ground state leaves out spin–orbit coupling, which is strong on Rh, and can change or remove the moments, and with them the order and any gap."]}, "run_times": {"this_property": ["r²SCAN single point with band energies, 6 runs (22 atoms, 250 k-points, spin-polarised): from 26 s (bands at 40 k-points) to 2.0 min (bands at 235 k-points) on 16 vCPUs, summing to 6.6 min.", "BoltzTraP2, band interpolation and Boltzmann transport (22 atoms, 8 bands, 566 irreducible k-points): 14 s on 4 vCPUs (AMD EPYC).", "Together these used 1.8 vCPU-hours."]}}